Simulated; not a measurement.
{"material": "P4/mbm Mo₃B₂(201) on Fm-3m MgO(100)", "family": "metals on semiconductors and insulators", "design": {"substrate": "MgO", "film": "Mo3B2", "fit": 1}, "method": "One abrupt interface between two stoichiometric slabs in vacuum, at 0 K, with the film strained to the substrate. Indices are on the axes of each space group's standard setting. Each crystal was relaxed beforehand in r²SCAN+rVV10 in VASP. The learned potential PET-MAD ranked its faces and endings, and with D3 chose the arrangement, and but for magnetic metals and some other magnets set the film's thinning and inner displacements and each slab's far face, which DFT holds as they are. r²SCAN+rVV10 in our DFT code (PAW, 480 eV, dipole correction) relaxed up to 6 Å on each side of the interface, and the same atoms of each slab alone, for up to three pairs of endings. The values are those of the pair with the highest work of separation less the cost of its two cuts, which is the potential's less what the bare slabs gain in DFT. Band edges are those of the unstrained bulk crystals in HSE06, plus any spin–orbit shift from r²SCAN in VASP, lined up by the atoms' potentials in each slab's middle, and followed to the interface along any field there.", "check_against_measurements": {"summary": "The barriers were compared with published measurements on 249 pairs, whatever face was measured and with a pair's two barriers related by its measured gap, and were 0.45 eV off for electrons and 0.53 for holes (root mean square), with the largest misses on wide gaps. Their differences between two substrates under one metal beat predicting none, though for electrons only narrowly without the gaps of over 5 eV, but those between two metals on one substrate didn't: they were 0.44 eV off against 0.38, though 70% of those measured at 0.2 eV or more had the right sign. The works were compared with those of 62 pairs, mostly from liquid drops on ceramics or glass and then raised by 28% (the median by which the solid metals' calculated surface energies exceed their liquids' measured surface tensions), and were 0.76 J/m² too high on average, most of all on nitrides, SiC and diamond, and their differences were worse than predicting none (1.04 against 0.54 J/m²). The dipole is unchecked. Where two metals' barriers were calculated to differ by 0.65 eV or more, the measured difference was typically a third of that, so a ranking of metals is the calculation's, and may not hold in real contacts. The 25 electron barriers that were calculated at 0.6 eV or less, with 1.5 eV or more for holes, were 0.5 eV too low on average. About a fifth of the library was added after this comparison: most of its magnets, ordered alloys and semimetals, every crystal of over 24 atoms, and those with Pr, Nd or a noble gas. Eleven electron barriers with those metals, seven of them Cr's, were then 0.77 eV off, or 0.43 without Cr on BN, which was 2.2 eV too low. Three more were stopped unfinished.", "properties": {"electron barrier": {"bar": "missed, with an error in a change of substrate of 0.63 eV, against a bar of 0.40 and 1.31 for predicting no change", "least_change_taken_as_resolved": "0.65 eV"}, "hole barrier": {"bar": "missed, with an error in a change of substrate of 0.80 eV, against a bar of 0.40 and 1.71 for predicting no change", "least_change_taken_as_resolved": "0.8 eV"}}, "failed": {"a barrier's change between two metals on one substrate": "an error of 0.44 eV, against a bar of 0.40 and 0.38 for predicting no change", "work of separation": "an error in a change of 1.04 J/m², against a bar of 0.45 and 0.54 for predicting no change"}}, "known_limit": "Against measurements of liquid metals on crystals with a gap, this method's works of separation did worse than predicting no change. They are those of ideal, clean faces, and can be many times the measured ones, above all on diamond, SiC and nitrides. Our DFT code often warns that a k-mesh, which is shifted off Γ, lacks the crystal's symmetry. For 107 bulk crystals with that warning, the HSE06 gaps were within 0.1 eV of VASP's. Its effect on the slabs is untested.", "warnings": ["Nothing tests how far the two crystals would react in time, or whether this interface could be grown. Other faces, endings or oxygen contents can give very different values."], "substrate": {"formula": "MgO", "space_group": "Fm-3m", "lattice_lengths_A": [4.185, 4.185, 4.185], "face": "(100)", "cells_in_the_ending": 1, "outer_planes_before_relaxing": "MgO, MgO at 2.1 Å", "on_the_relaxed_bare_face": "each element's outermost atom lies at a depth of 0.0 Å for O and 0.0 Å for Mg", "hse06_gap_eV": 6.69, "r2scan_rvv10_gap_without_spin_orbit_coupling_eV": 5.78, "spin_orbit_coupling_included": false, "bare_ionisation_energy_eV": 6.3, "bare_electron_affinity_eV": -0.39}, "film": {"formula": "Mo3B2", "space_group": "P4/mbm", "lattice_lengths_A": [6.01, 6.01, 3.142], "face": "(201)", "cells_in_the_ending": 1, "outer_planes_before_relaxing": "Mo₂B₂, Mo₂ at 0.5 Å, Mo₂B₂ at 0.9 Å, Mo₂B₂ at 2.2 Å", "on_the_relaxed_bare_face": "each element's outermost atom lies at a depth of 0.0 Å for B and 0.2 Å for Mo", "note": "The lattice lengths are the unstrained crystal's, and the bare levels the strained film's.", "bare_work_function_eV": 4.76}, "fit": "1 cell of Mo₃B₂(201) on 6 of MgO(100), with [010] along [011], in 52.5 Å² and 168 atoms; the film is strained by +2.1% and −1.5% in the plane and +0.0% along its normal", "values": {"electron_barrier_eV": 3.4, "hole_barrier_eV": 3.29, "work_of_separation_J_per_m2": 0.85, "shortest_distance_across_A": 2.37, "interface_dipole_eV": 1.75}, "standard_errors": {}, "definitions": {"electron_barrier_eV": "The substrate's conduction edge less the Fermi level.", "hole_barrier_eV": "The Fermi level less the substrate's valence edge.", "work_of_separation_J_per_m2": "The energy to part the interface into two relaxed slabs, with the film still strained.", "shortest_distance_across_A": "The shortest distance between an atom of the substrate and one of the film.", "interface_dipole_eV": "How far joining raises the film's levels against the substrate's, from where a common vacuum level puts them."}, "search": ["the learned potential PET-MAD, with D3's dispersion, relaxed 32 placings, and has a work of separation of 1.02 J/m² for this one", "MgO ends, before relaxing and in one cell of its face, in MgO, MgO at 2.1 Å", "Mo₃B₂ ends, before relaxing and in one cell of its face, in Mo₂B₂, Mo₂ at 0.5 Å, Mo₂B₂ at 0.9 Å, Mo₂B₂ at 2.2 Å"], "other_endings": [], "bonding": "shortest distance across 2.37 Å (Mo–O, the film's atom first); contacts within 1.17 times their covalent radii and 0.7 Å of both atoms' shortest: Mo–O 1.9 per nm² at 2.37 Å, B–Mg 1.9 per nm² at 2.52 Å, Mo–Mg 9.5 per nm² at 2.90–3.21 Å", "structure": {"cell_A": [[5.918, 0.0, 0.0], [0.0, 8.877, 0.0], [0.0, 0.0, 44.8]], "symbols": "Mg O Mg O Mg O Mg O Mg O Mg O Mg O Mg O Mg O Mg O Mg O Mg O Mg O Mg O Mg O Mg O Mg O Mg O Mg O Mg O Mg O Mg O Mg O Mg O Mg O Mg O Mg O Mg O Mg O Mg O Mg O Mg O Mg O Mg O Mg O Mg O Mg O Mg O Mg O Mg O Mg O Mg O Mg O Mg O Mg O Mg O Mg O Mg O Mg O Mg O Mg O Mg O Mg O Mg O B B Mo Mo Mo Mo Mo Mo B B B B Mo Mo Mo Mo Mo Mo B B B B Mo Mo Mo Mo Mo Mo B B B B Mo Mo Mo Mo Mo Mo B B B B Mo Mo Mo Mo Mo Mo B B B B Mo Mo Mo Mo Mo Mo B B", "substrate_atoms": 108, "positions_from_the_learned_potential_A": [[5.92, 8.88, 7.02], [1.48, 1.48, 7.01], [1.48, 1.48, 9.11], [5.92, 8.88, 9.13], [2.96, 2.96, 11.21], [1.48, 1.48, 11.22], [1.48, 1.48, 13.31], [0.0, 2.96, 13.31], [0.0, 0.0, 15.4], [1.48, 1.48, 15.4], [1.48, 1.48, 17.49], [2.96, 0.0, 17.49], [5.92, 8.87, 19.6], [1.48, 1.47, 19.57], [1.49, 1.48, 21.69], [5.91, 8.87, 21.68], [0.06, 0.01, 23.81], [1.53, 1.53, 23.72], [5.92, 2.96, 7.02], [1.48, 4.44, 7.01], [1.48, 4.44, 9.11], [5.92, 2.96, 9.13], [2.96, 5.92, 11.21], [1.48, 4.44, 11.22], [1.48, 4.44, 13.31], [0.0, 5.92, 13.31], [0.0, 2.96, 15.4], [1.48, 4.44, 15.4], [1.48, 4.44, 17.49], [2.96, 2.96, 17.49], [0.01, 2.95, 19.59], [1.48, 4.44, 19.57], [1.46, 4.45, 21.69], [0.02, 2.96, 21.65], [0.02, 2.95, 23.87], [1.48, 4.47, 23.84], [5.92, 5.92, 7.02], [1.48, 7.4, 7.01], [1.48, 7.4, 9.11], [5.92, 5.92, 9.13], [2.96, 8.88, 11.21], [1.48, 7.4, 11.22], [1.48, 7.4, 13.31], [0.0, 8.88, 13.31], [0.0, 5.92, 15.4], [1.48, 7.4, 15.4], [1.48, 7.4, 17.49], [2.96, 5.92, 17.49], [0.0, 5.92, 19.59], [1.48, 7.4, 19.57], [1.47, 7.4, 21.69], [5.91, 5.93, 21.65], [5.89, 5.9, 23.92], [1.43, 7.4, 23.71], [2.96, 8.88, 7.02], [4.44, 1.48, 7.01], [4.44, 1.48, 9.11], [2.96, 8.88, 9.13], [5.92, 2.96, 11.21], [4.44, 1.48, 11.22], [4.44, 1.48, 13.31], [2.96, 2.96, 13.31], [2.96, 0.0, 15.4], [4.44, 1.48, 15.4], [4.44, 1.48, 17.49], [5.92, 8.88, 17.49], [2.96, 8.87, 19.6], [4.44, 1.48, 19.57], [4.45, 1.47, 21.7], [2.97, 8.87, 21.68], [2.95, 0.01, 23.88], [4.48, 1.45, 23.78], [2.96, 2.96, 7.02], [4.44, 4.44, 7.01], [4.44, 4.44, 9.11], [2.96, 2.96, 9.13], [5.92, 5.92, 11.21], [4.44, 4.44, 11.22], [4.44, 4.44, 13.31], [2.96, 5.92, 13.31], [2.96, 2.96, 15.4], [4.44, 4.44, 15.4], [4.44, 4.44, 17.49], [5.92, 2.96, 17.49], [2.96, 2.96, 19.59], [4.44, 4.44, 19.56], [4.47, 4.44, 21.66], [2.97, 2.97, 21.65], [3.0, 3.01, 23.72], [4.47, 4.43, 23.64], [2.96, 5.92, 7.02], [4.44, 7.4, 7.01], [4.44, 7.4, 9.11], [2.96, 5.92, 9.13], [5.92, 8.88, 11.21], [4.44, 7.4, 11.22], [4.44, 7.4, 13.31], [2.96, 8.88, 13.31], [2.96, 5.92, 15.4], [4.44, 7.4, 15.4], [4.44, 7.4, 17.49], [5.92, 5.92, 17.49], [2.96, 5.92, 19.6], [4.44, 7.4, 19.57], [4.43, 7.39, 21.71], [2.95, 5.92, 21.66], [2.92, 5.89, 23.76], [4.38, 7.34, 23.88], [5.51, 2.49, 37.79], [1.12, 6.93, 37.79], [0.7, 4.57, 37.55], [0.01, 0.13, 37.55], [4.82, 6.52, 37.38], [1.81, 2.08, 37.38], [2.8, 8.37, 37.01], [3.83, 3.93, 37.01], [4.12, 1.58, 37.15], [2.51, 6.02, 37.14], [5.44, 4.86, 35.68], [1.2, 0.42, 35.68], [0.8, 6.9, 35.51], [5.84, 2.46, 35.51], [4.8, 8.83, 35.28], [1.83, 4.4, 35.28], [2.87, 1.84, 34.93], [3.77, 6.28, 34.93], [4.12, 3.91, 34.76], [2.51, 8.35, 34.76], [5.45, 7.2, 33.56], [1.18, 2.76, 33.56], [0.82, 0.39, 33.39], [5.81, 4.83, 33.39], [4.8, 2.29, 33.06], [1.84, 6.73, 33.06], [2.86, 4.19, 32.74], [3.77, 8.62, 32.74], [4.13, 6.27, 32.58], [2.51, 1.83, 32.58], [5.46, 0.66, 31.39], [1.17, 5.09, 31.39], [0.82, 2.74, 31.23], [5.82, 7.17, 31.23], [4.79, 4.64, 30.9], [1.84, 0.18, 30.92], [2.85, 6.53, 30.57], [3.78, 2.09, 30.59], [4.15, 8.58, 30.43], [2.49, 4.17, 30.41], [5.46, 3.02, 29.23], [1.16, 7.43, 29.17], [0.82, 5.08, 29.03], [5.82, 0.63, 29.06], [4.8, 6.97, 28.67], [1.85, 2.53, 28.73], [2.87, 8.86, 28.49], [3.75, 4.49, 28.43], [4.15, 2.06, 28.32], [2.49, 6.47, 28.24], [5.48, 5.34, 26.76], [1.14, 0.9, 26.9], [0.88, 7.41, 26.91], [5.76, 3.0, 27.03], [4.77, 0.45, 26.61], [1.87, 4.83, 26.49], [2.92, 2.32, 26.5], [3.74, 6.85, 26.36], [4.11, 4.41, 26.11], [2.54, 0.02, 26.31]], "relaxed_positions_A": [[5.92, 8.88, 7.02], [1.48, 1.48, 7.01], [1.48, 1.48, 9.11], [5.92, 8.88, 9.13], [2.96, 2.96, 11.21], [1.48, 1.48, 11.22], [1.48, 1.48, 13.31], [0.0, 2.96, 13.31], [0.0, 0.0, 15.4], [1.48, 1.48, 15.4], [1.48, 1.48, 17.49], [2.96, 0.0, 17.49], [5.92, 8.88, 19.6], [1.48, 1.48, 19.6], [1.49, 1.48, 21.7], [5.9, 8.87, 21.7], [0.06, 0.0, 23.82], [1.52, 1.53, 23.74], [5.92, 2.96, 7.02], [1.48, 4.44, 7.01], [1.48, 4.44, 9.11], [5.92, 2.96, 9.13], [2.96, 5.92, 11.21], [1.48, 4.44, 11.22], [1.48, 4.44, 13.31], [0.0, 5.92, 13.31], [0.0, 2.96, 15.4], [1.48, 4.44, 15.4], [1.48, 4.44, 17.49], [2.96, 2.96, 17.49], [0.0, 2.95, 19.59], [1.48, 4.44, 19.59], [1.46, 4.44, 21.66], [0.02, 2.96, 21.7], [0.02, 2.95, 23.89], [1.49, 4.49, 24.04], [5.92, 5.92, 7.02], [1.48, 7.4, 7.01], [1.48, 7.4, 9.11], [5.92, 5.92, 9.13], [2.96, 8.88, 11.21], [1.48, 7.4, 11.22], [1.48, 7.4, 13.31], [0.0, 8.88, 13.31], [0.0, 5.92, 15.4], [1.48, 7.4, 15.4], [1.48, 7.4, 17.49], [2.96, 5.92, 17.49], [-0.0, 5.92, 19.59], [1.48, 7.4, 19.59], [1.47, 7.4, 21.7], [5.92, 5.92, 21.7], [5.88, 5.92, 23.9], [1.43, 7.39, 23.73], [2.96, 8.88, 7.02], [4.44, 1.48, 7.01], [4.44, 1.48, 9.11], [2.96, 8.88, 9.13], [5.92, 2.96, 11.21], [4.44, 1.48, 11.22], [4.44, 1.48, 13.31], [2.96, 2.96, 13.31], [2.96, 0.0, 15.4], [4.44, 1.48, 15.4], [4.44, 1.48, 17.49], [5.92, 8.88, 17.49], [2.96, 8.88, 19.6], [4.44, 1.48, 19.6], [4.46, 1.47, 21.71], [2.98, 8.87, 21.7], [2.93, 0.01, 23.86], [4.49, 1.43, 23.86], [2.96, 2.96, 7.02], [4.44, 4.44, 7.01], [4.44, 4.44, 9.11], [2.96, 2.96, 9.13], [5.92, 5.92, 11.21], [4.44, 4.44, 11.22], [4.44, 4.44, 13.31], [2.96, 5.92, 13.31], [2.96, 2.96, 15.4], [4.44, 4.44, 15.4], [4.44, 4.44, 17.49], [5.92, 2.96, 17.49], [2.96, 2.96, 19.59], [4.44, 4.44, 19.59], [4.46, 4.44, 21.68], [2.96, 2.97, 21.69], [3.01, 2.99, 23.75], [4.46, 4.43, 23.69], [2.96, 5.92, 7.02], [4.44, 7.4, 7.01], [4.44, 7.4, 9.11], [2.96, 5.92, 9.13], [5.92, 8.88, 11.21], [4.44, 7.4, 11.22], [4.44, 7.4, 13.31], [2.96, 8.88, 13.31], [2.96, 5.92, 15.4], [4.44, 7.4, 15.4], [4.44, 7.4, 17.49], [5.92, 5.92, 17.49], [2.96, 5.92, 19.59], [4.44, 7.39, 19.59], [4.43, 7.39, 21.7], [2.94, 5.91, 21.69], [2.93, 5.91, 23.75], [4.37, 7.34, 23.94], [5.47, 2.51, 37.84], [1.08, 6.95, 37.84], [0.66, 4.59, 37.6], [-0.03, 0.16, 37.6], [4.78, 6.55, 37.42], [1.77, 2.11, 37.42], [2.76, 8.4, 37.05], [3.8, 3.96, 37.05], [4.08, 1.6, 37.19], [2.47, 6.04, 37.19], [5.4, 4.88, 35.73], [1.16, 0.44, 35.73], [0.76, 6.92, 35.56], [5.8, 2.48, 35.56], [4.76, 8.86, 35.33], [1.79, 4.42, 35.32], [2.83, 1.87, 34.97], [3.73, 6.31, 34.98], [4.08, 3.94, 34.81], [2.47, 8.38, 34.81], [5.41, 7.23, 33.6], [1.15, 2.79, 33.6], [0.79, 0.42, 33.43], [5.77, 4.85, 33.43], [4.76, 2.31, 33.1], [1.8, 6.75, 33.1], [2.82, 4.21, 32.79], [3.73, 8.65, 32.79], [4.09, 6.29, 32.63], [2.47, 1.85, 32.63], [5.43, 0.68, 31.43], [1.13, 5.12, 31.43], [0.78, 2.76, 31.28], [5.78, 7.2, 31.28], [4.75, 4.67, 30.95], [1.79, 0.22, 30.97], [2.83, 6.57, 30.63], [3.73, 2.12, 30.65], [4.11, 8.62, 30.47], [2.45, 4.2, 30.45], [5.4, 3.05, 29.29], [1.14, 7.46, 29.24], [0.78, 5.1, 29.06], [5.77, 0.66, 29.11], [4.77, 6.99, 28.71], [1.79, 2.55, 28.77], [2.86, 8.9, 28.56], [3.68, 4.52, 28.51], [4.11, 2.09, 28.39], [2.44, 6.49, 28.29], [5.43, 5.37, 26.84], [1.11, 0.94, 26.94], [0.86, 7.44, 26.97], [5.71, 3.02, 27.1], [4.76, 0.46, 26.63], [1.8, 4.8, 26.37], [2.9, 2.36, 26.57], [3.67, 6.83, 26.41], [4.06, 4.45, 26.19], [2.51, 0.06, 26.35]], "largest_force_eV_per_A": 0.066}, "run_times": ["structure search with the learned potential PET-MAD and D3 (168 atoms): 256 s on 16 vCPUs (AMD EPYC).", "r²SCAN+rVV10 potentials and edges of a bulk crystal in our DFT code (2 atoms): 6 s on 16 vCPUs (Intel Xeon).", "HSE06 band edges of a bulk crystal in our DFT code (2 atoms): 4 s on 16 vCPUs (AMD EPYC).", "r²SCAN+rVV10 relaxation of a slab in our DFT code, 3 runs (60 to 168 atoms): 47 to 720 s each on 16 vCPUs (AMD EPYC, Intel Xeon).", "r²SCAN+rVV10 single point of a slab in our DFT code, 3 runs (60 to 168 atoms): 39 to 418 s each on 16 vCPUs (AMD EPYC, Intel Xeon)."]}